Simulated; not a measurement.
{"material": "F-43m AlP(110) on Ia-3 Y₂O₃(110)", "family": "junctions of semiconductors and insulators", "design": {"substrate": "Y2O3", "film": "AlP", "fit": 1}, "method": "One abrupt interface between two stoichiometric slabs in vacuum, at 0 K, with the film strained to the substrate. Indices are on the axes of each space group's standard setting. Each crystal was relaxed beforehand in r²SCAN+rVV10 in VASP. The learned potential PET-MAD ranked its faces and endings, and with D3 chose the arrangement, and but for magnetic metals and some other magnets set the film's thinning and inner displacements and each slab's far face, which DFT holds as they are. r²SCAN+rVV10 in our DFT code (PAW, 480 eV, dipole correction) relaxed up to 6 Å on each side of the interface, and the same atoms of each slab alone, for up to three pairs of endings. The values are those of the pair with the highest work of separation less the cost of its two cuts, which is the potential's less what the bare slabs gain in DFT. Band edges are those of the unstrained bulk crystals in HSE06, plus any spin–orbit shift from r²SCAN in VASP, lined up by the atoms' potentials in each slab's middle, and followed to the interface along any field there.", "check_against_measurements": {"summary": "The valence offsets were compared with published measurements on 103 pairs, whatever face was measured, and the conduction offsets on 40, many of them derived from measured gaps. They were 0.91 and 0.93 eV off (root mean square). Half of the valence offsets were within 0.38 eV, but 19 missed by over 1 eV, and the worst by 3.9 eV. Sorted afterwards, those with a face that is said to be made neutral by a partly filled plane, or with a warning of a field, did no better than predicting no change, and those with a gap of over 6 eV were about 1.2 eV off. The work and the dipole are unchecked. About a fifth of the library was added after this comparison: most of its magnets, ordered alloys and semimetals, every crystal of over 24 atoms, and those with Pr, Nd or a noble gas.", "properties": {"valence offset": {"bar": "missed, with a mean error in a change of 0.92 eV, against a bar of 0.35 and 1.76 for predicting no change", "least_change_taken_as_resolved": "0.95 eV"}, "conduction offset": {"bar": "missed, with a mean error in a change of 0.70 eV, against a bar of 0.35 and 1.42 for predicting no change", "least_change_taken_as_resolved": "0.95 eV"}}}, "known_limit": "Our DFT code often warns that a k-mesh, which is shifted off Γ, lacks the crystal's symmetry. For 107 bulk crystals with that warning, the HSE06 gaps were within 0.1 eV of VASP's. Its effect on the slabs is untested.", "warnings": ["Only those faces of Y₂O₃ that have small cells were tried, so it may have one of lower energy.", "Nothing tests how far the two crystals would react in time, or whether this interface could be grown. Other faces, endings or oxygen contents can give very different values."], "substrate": {"formula": "Y2O3", "space_group": "Ia-3", "lattice_lengths_A": [10.585, 10.585, 10.585], "face": "(110)", "cells_in_the_ending": 1, "outer_planes_before_relaxing": "Y₃O₃, YO₃ at 0.4 Å, YO₃ at 1.9 Å, Y₃O₂ at 2.2 Å", "on_the_relaxed_bare_face": "each element's outermost atom lies at a depth of 0.0 Å for O and 0.1 Å for Y", "hse06_gap_eV": 5.68, "r2scan_rvv10_gap_without_spin_orbit_coupling_eV": 4.61, "spin_orbit_coupling_included": true, "bare_ionisation_energy_eV": 5.93, "bare_electron_affinity_eV": 0.25}, "film": {"formula": "AlP", "space_group": "F-43m", "lattice_lengths_A": [5.464, 5.464, 5.464], "face": "(110)", "cells_in_the_ending": 1, "outer_planes_before_relaxing": "AlP, AlP at 1.9 Å", "on_the_relaxed_bare_face": "each element's outermost atom lies at a depth of 0.0 Å for P and 0.6 Å for Al", "note": "The lattice lengths are the unstrained crystal's, and the bare levels the strained film's.", "hse06_gap_eV": 2.27, "r2scan_rvv10_gap_without_spin_orbit_coupling_eV": 1.86, "spin_orbit_coupling_included": false, "bare_ionisation_energy_eV": 6.1, "bare_electron_affinity_eV": 3.84}, "fit": "4 cells of AlP(110) on 1 of Y₂O₃(110), with [1-11] along [1-1-1], in 79.2 Å² and 180 atoms; the film is strained by −3.1% and −3.1% in the plane and +2.1% along its normal", "values": {"valence_offset_eV": 3.08, "conduction_offset_eV": -0.33, "work_of_separation_J_per_m2": 2.09, "shortest_distance_across_A": 1.79, "interface_dipole_eV": 3.26, "alignment": "straddling (type I), with the lower conduction edge in AlP and the higher valence edge in AlP"}, "standard_errors": {}, "definitions": {"valence_offset_eV": "The film's valence edge less the substrate's.", "conduction_offset_eV": "The film's conduction edge less the substrate's.", "work_of_separation_J_per_m2": "The energy to part the interface into two relaxed slabs, with the film still strained.", "shortest_distance_across_A": "The shortest distance between an atom of the substrate and one of the film.", "interface_dipole_eV": "How far joining raises the film's levels against the substrate's, from where a common vacuum level puts them."}, "search": ["the learned potential PET-MAD, with D3's dispersion, relaxed 32 placings of 2 pairs of endings, and has a work of separation of 2.14 J/m² for this one", "Y₂O₃ ends, before relaxing and in one cell of its face, in Y₃O₃, YO₃ at 0.4 Å, YO₃ at 1.9 Å, Y₃O₂ at 2.2 Å", "AlP ends, before relaxing and in one cell of its face, in AlP, AlP at 1.9 Å"], "other_endings": ["in the same DFT with Y₂O₃ ending in YO₃, Y₃O₂ at 0.4 Å, O at 0.6 Å, Y₃O₃ at 2.1 Å, which ranks 0.17 J/m² behind: valence offset +2.47 eV, conduction offset −0.95 eV, dipole +2.48 eV and work of separation 1.92 J/m², with a bare ionisation energy of 6.10 eV for Y₂O₃ and Al–O nearest across (its joined cell's furthest atom, of Al, moved 0.67 Å)"], "bonding": "shortest distance across 1.79 Å (Al–O, the film's atom first); contacts within 1.17 times their covalent radii and 0.7 Å of both atoms' shortest: Al–O 5.0 per nm² at 1.79–1.86 Å, P–Y 5.0 per nm² at 2.69–2.85 Å", "structure": {"cell_A": [[9.167, 0.0, 0.0], [-3.056, 8.643, 0.0], [0.0, 0.0, 50.4]], "symbols": "O Y O O Y Y O O Y O Y O O O Y Y O O O Y O Y O O Y Y O O Y O Y O O O Y Y O O O Y O Y O O Y Y O O Y O Y O O O Y Y O O O Y O Y O O Y Y O O Y O Y O O O Y Y O O O Y O Y O O Y Y O O Y O Y O O O Y Y O O O Y Al P Al P Al P Al P Al P Al P Al P Al P Al P Al P Al P Al P Al P Al P Al P Al P Al P Al P Al P Al P Al P Al P Al P Al P Al P Al P Al P Al P Al P Al P Al P Al P Al P Al P Al P Al P Al P Al P Al P Al P", "substrate_atoms": 100, "positions_from_the_learned_potential_A": [[0.86, 4.26, 6.72], [4.31, 0.22, 6.91], [3.83, 2.34, 6.78], [6.65, 5.92, 6.94], [1.54, 2.23, 7.09], [4.61, 6.53, 7.12], [2.45, 6.98, 6.98], [-0.66, 1.96, 7.29], [-1.24, 4.17, 7.26], [2.27, 0.02, 7.33], [1.72, 5.35, 8.43], [5.25, 7.83, 8.66], [5.25, 0.82, 8.73], [4.04, 5.23, 8.71], [4.41, 3.0, 8.82], [-1.72, 7.27, 8.74], [6.6, 3.38, 8.96], [2.09, 3.11, 9.01], [-0.47, 5.4, 8.96], [7.48, 1.26, 9.07], [-0.73, 8.54, 10.38], [4.38, 6.63, 10.5], [2.06, 6.44, 10.45], [-0.46, 2.31, 10.64], [-1.51, 4.33, 10.71], [4.58, 0.0, 10.73], [6.59, 6.34, 10.78], [4.05, 2.21, 10.95], [1.74, 2.03, 10.95], [6.85, 0.08, 11.04], [-1.33, 7.42, 12.34], [6.58, 3.24, 12.42], [4.05, 5.59, 12.42], [-0.47, 5.26, 12.5], [1.73, 5.68, 12.58], [7.84, 1.36, 12.58], [2.06, 3.47, 12.66], [0.86, 7.84, 12.73], [0.86, 0.81, 12.74], [4.38, 3.38, 12.82], [3.92, 8.64, 14.13], [7.44, 4.46, 14.21], [-2.33, 6.71, 14.21], [3.78, 1.84, 14.37], [4.58, 6.48, 14.45], [1.53, 2.16, 14.45], [-0.73, 2.48, 14.53], [2.33, 6.25, 14.69], [1.73, 8.5, 14.69], [5.25, 4.33, 14.77], [7.84, 0.94, 16.08], [2.19, 3.52, 16.16], [-0.86, 5.12, 16.17], [0.99, 0.85, 16.24], [-1.73, 7.28, 16.32], [4.38, 2.96, 16.32], [0.47, 7.7, 16.4], [5.12, 7.38, 16.48], [5.64, 1.08, 16.49], [1.33, 5.54, 16.57], [5.38, 4.23, 17.87], [1.33, 2.3, 17.95], [8.17, 2.12, 17.96], [2.58, 6.62, 18.11], [4.58, 0.0, 18.19], [-1.53, 4.32, 18.19], [3.53, 2.02, 18.27], [-2.06, 6.52, 18.43], [4.78, 6.34, 18.44], [0.73, 4.41, 18.51], [4.76, 3.1, 19.85], [0.46, 7.57, 19.94], [1.01, 1.26, 19.93], [5.62, 0.93, 20.04], [7.82, 1.34, 20.02], [1.71, 5.68, 20.05], [5.11, 7.78, 20.14], [7.0, 3.51, 20.19], [3.89, 5.14, 20.21], [-1.75, 7.71, 20.28], [0.82, 4.31, 21.68], [4.32, 0.14, 21.72], [3.7, 2.31, 21.71], [6.79, 6.18, 21.9], [1.5, 2.13, 21.97], [4.51, 6.44, 21.92], [2.29, 6.87, 22.03], [8.5, 1.7, 22.15], [-1.41, 4.17, 22.13], [-0.92, 8.59, 22.3], [1.71, 5.27, 23.53], [5.17, 7.64, 24.08], [5.09, 0.77, 24.03], [3.79, 4.95, 23.18], [4.37, 3.03, 23.79], [-1.79, 7.27, 23.76], [6.38, 2.98, 23.14], [2.04, 3.07, 24.12], [-0.65, 5.39, 24.18], [7.3, 1.16, 23.84], [1.47, 5.43, 43.04], [2.34, 3.42, 43.68], [1.71, 2.53, 41.59], [2.45, 6.8, 41.46], [1.69, 5.74, 39.5], [2.43, 3.54, 39.54], [1.7, 2.52, 37.55], [2.44, 6.8, 37.55], [1.7, 5.76, 35.58], [2.44, 3.56, 35.58], [1.7, 2.52, 33.61], [2.44, 6.8, 33.61], [1.7, 5.76, 31.64], [2.44, 3.56, 31.64], [1.72, 2.52, 29.64], [2.46, 6.82, 29.71], [1.73, 5.74, 27.78], [2.48, 3.55, 27.66], [1.62, 2.43, 25.74], [2.4, 6.71, 25.81], [4.52, 3.26, 43.04], [5.4, 1.26, 43.68], [4.77, 0.37, 41.59], [5.5, 4.64, 41.46], [4.75, 3.58, 39.5], [5.48, 1.38, 39.54], [4.76, 0.36, 37.55], [5.5, 4.64, 37.55], [4.76, 3.6, 35.58], [5.5, 1.4, 35.58], [4.76, 0.36, 33.61], [5.5, 4.64, 33.61], [4.76, 3.6, 31.64], [5.5, 1.4, 31.64], [4.76, 0.38, 29.62], [5.5, 4.64, 29.69], [4.82, 3.65, 27.69], [5.46, 1.4, 27.6], [4.63, 0.18, 25.66], [5.59, 4.7, 25.77], [-1.59, 7.59, 43.04], [-0.71, 5.58, 43.68], [-1.34, 4.69, 41.59], [2.45, 0.32, 41.46], [-1.36, 7.9, 39.5], [-0.63, 5.7, 39.54], [-1.35, 4.68, 37.55], [2.44, 0.32, 37.55], [-1.35, 7.92, 35.58], [-0.61, 5.72, 35.58], [-1.35, 4.68, 33.61], [2.44, 0.32, 33.61], [-1.35, 7.92, 31.64], [-0.61, 5.72, 31.64], [-1.35, 4.68, 29.66], [2.44, 0.33, 29.7], [-1.37, 7.92, 27.76], [-0.58, 5.74, 27.73], [-1.27, 4.67, 25.74], [2.35, 0.25, 25.77], [7.58, 1.1, 43.04], [5.4, 7.75, 43.68], [4.77, 6.85, 41.59], [-0.61, 2.48, 41.46], [7.8, 1.42, 39.5], [5.48, 7.86, 39.54], [4.76, 6.84, 37.55], [-0.61, 2.48, 37.55], [7.82, 1.44, 35.58], [5.5, 7.88, 35.58], [4.76, 6.84, 33.61], [-0.61, 2.48, 33.61], [7.82, 1.44, 31.64], [5.5, 7.88, 31.64], [4.77, 6.84, 29.65], [-0.61, 2.48, 29.7], [7.77, 1.42, 27.77], [5.47, 7.88, 27.66], [4.68, 6.81, 25.66], [-0.65, 2.47, 25.85]], "relaxed_positions_A": [[0.86, 4.26, 6.72], [4.31, 0.22, 6.91], [3.83, 2.34, 6.78], [6.65, 5.92, 6.94], [1.54, 2.23, 7.09], [4.61, 6.53, 7.12], [2.45, 6.98, 6.98], [-0.66, 1.96, 7.29], [-1.24, 4.17, 7.26], [2.27, 0.02, 7.33], [1.72, 5.35, 8.43], [5.25, 7.83, 8.66], [5.25, 0.82, 8.73], [4.04, 5.23, 8.71], [4.41, 3.0, 8.82], [-1.72, 7.27, 8.74], [6.6, 3.38, 8.96], [2.09, 3.11, 9.01], [-0.47, 5.4, 8.96], [7.48, 1.26, 9.07], [-0.73, 8.54, 10.38], [4.38, 6.63, 10.5], [2.06, 6.44, 10.45], [-0.46, 2.31, 10.64], [-1.51, 4.33, 10.71], [4.58, 0.0, 10.73], [6.59, 6.34, 10.78], [4.05, 2.21, 10.95], [1.74, 2.03, 10.95], [6.85, 0.08, 11.04], [-1.33, 7.42, 12.34], [6.58, 3.24, 12.42], [4.05, 5.59, 12.42], [-0.47, 5.26, 12.5], [1.73, 5.68, 12.58], [7.84, 1.36, 12.58], [2.06, 3.47, 12.66], [0.86, 7.84, 12.73], [0.86, 0.81, 12.74], [4.38, 3.38, 12.82], [3.92, 8.64, 14.13], [7.44, 4.46, 14.21], [-2.33, 6.71, 14.21], [3.78, 1.84, 14.37], [4.58, 6.48, 14.45], [1.53, 2.16, 14.45], [-0.73, 2.48, 14.53], [2.33, 6.25, 14.69], [1.73, 8.5, 14.69], [5.25, 4.33, 14.77], [7.84, 0.94, 16.08], [2.19, 3.52, 16.16], [-0.86, 5.12, 16.17], [0.99, 0.85, 16.24], [-1.73, 7.28, 16.32], [4.38, 2.96, 16.32], [0.47, 7.7, 16.4], [5.12, 7.38, 16.48], [5.64, 1.08, 16.49], [1.33, 5.54, 16.57], [5.38, 4.23, 17.87], [1.33, 2.3, 17.95], [8.17, 2.12, 17.96], [2.58, 6.62, 18.11], [4.58, 0.0, 18.19], [-1.53, 4.32, 18.19], [3.53, 2.02, 18.27], [-2.06, 6.52, 18.43], [4.78, 6.34, 18.44], [0.73, 4.41, 18.51], [4.77, 3.09, 19.87], [0.46, 7.58, 19.92], [1.01, 1.26, 19.91], [5.62, 0.93, 20.02], [7.83, 1.34, 20.03], [1.71, 5.68, 20.06], [5.11, 7.79, 20.12], [7.01, 3.52, 20.18], [3.89, 5.14, 20.19], [-1.75, 7.71, 20.29], [0.81, 4.3, 21.66], [4.31, 0.14, 21.73], [3.68, 2.3, 21.68], [6.79, 6.18, 21.88], [1.5, 2.13, 21.98], [4.51, 6.45, 21.93], [2.28, 6.87, 22.01], [8.5, 1.71, 22.15], [-1.41, 4.16, 22.14], [-0.93, 8.58, 22.29], [1.7, 5.26, 23.52], [5.16, 7.64, 24.04], [5.05, 0.77, 24.01], [3.78, 4.93, 23.13], [4.35, 3.03, 23.8], [-1.8, 7.25, 23.77], [6.33, 2.94, 23.05], [2.02, 3.06, 24.1], [-0.65, 5.37, 24.15], [7.27, 1.14, 23.82], [1.46, 5.43, 43.06], [2.33, 3.42, 43.7], [1.7, 2.53, 41.6], [2.43, 6.8, 41.48], [1.68, 5.74, 39.51], [2.42, 3.54, 39.56], [1.69, 2.52, 37.57], [2.43, 6.8, 37.57], [1.69, 5.76, 35.6], [2.43, 3.56, 35.6], [1.69, 2.52, 33.63], [2.43, 6.8, 33.63], [1.69, 5.76, 31.66], [2.43, 3.56, 31.66], [1.72, 2.53, 29.65], [2.45, 6.83, 29.71], [1.73, 5.74, 27.78], [2.47, 3.54, 27.64], [1.6, 2.43, 25.72], [2.38, 6.7, 25.78], [4.51, 3.26, 43.06], [5.39, 1.26, 43.7], [4.76, 0.37, 41.6], [5.49, 4.64, 41.48], [4.74, 3.58, 39.51], [5.47, 1.38, 39.56], [4.75, 0.36, 37.57], [5.49, 4.64, 37.57], [4.75, 3.6, 35.6], [5.49, 1.4, 35.6], [4.75, 0.36, 33.63], [5.49, 4.64, 33.63], [4.75, 3.6, 31.66], [5.49, 1.4, 31.66], [4.76, 0.39, 29.63], [5.49, 4.64, 29.69], [4.81, 3.65, 27.68], [5.43, 1.39, 27.57], [4.6, 0.17, 25.65], [5.6, 4.71, 25.74], [-1.6, 7.59, 43.06], [-0.72, 5.59, 43.7], [-1.35, 4.69, 41.6], [2.43, 0.32, 41.48], [-1.37, 7.9, 39.51], [-0.64, 5.7, 39.56], [-1.36, 4.68, 37.57], [2.43, 0.32, 37.57], [-1.36, 7.92, 35.6], [-0.62, 5.72, 35.6], [-1.36, 4.68, 33.63], [2.43, 0.32, 33.63], [-1.36, 7.92, 31.66], [-0.62, 5.72, 31.66], [-1.36, 4.68, 29.68], [2.43, 0.33, 29.7], [-1.39, 7.92, 27.76], [-0.59, 5.73, 27.72], [-1.25, 4.67, 25.72], [2.32, 0.24, 25.75], [7.57, 1.1, 43.06], [5.39, 7.75, 43.7], [4.76, 6.85, 41.6], [-0.62, 2.48, 41.48], [7.79, 1.42, 39.51], [5.47, 7.86, 39.56], [4.75, 6.84, 37.57], [-0.62, 2.48, 37.57], [7.81, 1.44, 35.6], [5.49, 7.88, 35.6], [4.75, 6.84, 33.63], [-0.62, 2.48, 33.63], [7.81, 1.44, 31.66], [5.49, 7.88, 31.66], [4.77, 6.85, 29.66], [-0.62, 2.48, 29.7], [7.76, 1.42, 27.77], [5.46, 7.87, 27.65], [4.67, 6.82, 25.64], [-0.68, 2.45, 25.82]], "largest_force_eV_per_A": 0.037}, "run_times": ["structure search with the learned potential PET-MAD and D3 (180 atoms): 491 s on 16 vCPUs (AMD EPYC).", "r²SCAN+rVV10 potentials and edges of a bulk crystal in our DFT code, 2 runs (2 to 40 atoms): 9 to 12 s each on 16 vCPUs (AMD EPYC).", "HSE06 band edges of a bulk crystal in our DFT code (40 atoms): 12 s on 60 vCPUs (AMD EPYC).", "HSE06 band edges of a bulk crystal in our DFT code (2 atoms): 4 s on 16 vCPUs (AMD EPYC).", "r²SCAN+rVV10 relaxation of a slab in our DFT code, 5 runs (80 to 180 atoms): 54 to 449 s each on 16 vCPUs (AMD EPYC, Intel Xeon).", "r²SCAN+rVV10 single point of a slab in our DFT code, 5 runs (80 to 180 atoms): 50 to 446 s each on 16 vCPUs (AMD EPYC, Intel Xeon)."]}